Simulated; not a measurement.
{"material": "I-42d AgInSe₂(101) on C2/m CuNbO₃(110)", "family": "junctions of semiconductors and insulators", "design": {"substrate": "CuNbO3", "film": "AgInSe2", "fit": 1}, "method": "One abrupt interface between two stoichiometric slabs in vacuum, at 0 K, with the film strained to the substrate. Indices are on the axes of each space group's standard setting. Each crystal was relaxed beforehand in r²SCAN+rVV10 in VASP. The learned potential PET-MAD ranked its faces and endings, and with D3 chose the arrangement, and but for magnetic metals and some other magnets set the film's thinning and inner displacements and each slab's far face, which DFT holds as they are. r²SCAN+rVV10 in our DFT code (PAW, 480 eV, dipole correction) relaxed up to 6 Å on each side of the interface, and the same atoms of each slab alone, for up to three pairs of endings. The values are those of the pair with the highest work of separation less the cost of its two cuts, which is the potential's less what the bare slabs gain in DFT. Band edges are those of the unstrained bulk crystals in HSE06, plus any spin–orbit shift from r²SCAN in VASP, lined up by the atoms' potentials in each slab's middle, and followed to the interface along any field there.", "check_against_measurements": {"summary": "The valence offsets were compared with published measurements on 103 pairs, whatever face was measured, and the conduction offsets on 40, many of them derived from measured gaps. They were 0.91 and 0.93 eV off (root mean square). Half of the valence offsets were within 0.38 eV, but 19 missed by over 1 eV, and the worst by 3.9 eV. Sorted afterwards, those with a face that is said to be made neutral by a partly filled plane, or with a warning of a field, did no better than predicting no change, and those with a gap of over 6 eV were about 1.2 eV off. The work and the dipole are unchecked. About a fifth of the library was added after this comparison: most of its magnets, ordered alloys and semimetals, every crystal of over 24 atoms, and those with Pr, Nd or a noble gas.", "properties": {"valence offset": {"bar": "missed, with a mean error in a change of 0.92 eV, against a bar of 0.35 and 1.76 for predicting no change", "least_change_taken_as_resolved": "0.95 eV"}, "conduction offset": {"bar": "missed, with a mean error in a change of 0.70 eV, against a bar of 0.35 and 1.42 for predicting no change", "least_change_taken_as_resolved": "0.95 eV"}}}, "known_limit": "Our DFT code often warns that a k-mesh, which is shifted off Γ, lacks the crystal's symmetry. For 107 bulk crystals with that warning, the HSE06 gaps were within 0.1 eV of VASP's. Its effect on the slabs is untested.", "warnings": ["Nothing tests how far the two crystals would react in time, or whether this interface could be grown. Other faces, endings or oxygen contents can give very different values."], "substrate": {"formula": "CuNbO3", "space_group": "C2/m", "lattice_lengths_A": [9.458, 8.445, 6.685], "face": "(110)", "cells_in_the_ending": 1, "outer_planes_before_relaxing": "O, O at 0.9 Å, CuNbO at 1.4 Å, NbO at 1.7 Å", "on_the_relaxed_bare_face": "each element's outermost atom lies at a depth of 0.0 Å for O, 1.5 Å for Nb and 1.7 Å for Cu", "hse06_gap_eV": 2.24, "r2scan_rvv10_gap_without_spin_orbit_coupling_eV": 1.28, "spin_orbit_coupling_included": true, "bare_ionisation_energy_eV": 7.05, "bare_electron_affinity_eV": 4.8}, "film": {"formula": "AgInSe2", "space_group": "I-42d", "lattice_lengths_A": [6.128, 6.128, 11.779], "face": "(101)", "cells_in_the_ending": 1, "outer_planes_before_relaxing": "Se, In at 0.7 Å, Se at 1.3 Å, In at 2.0 Å", "on_the_relaxed_bare_face": "each element's outermost atom lies at a depth of 0.0 Å for Se, 1.3 Å for In and 3.0 Å for Ag", "note": "The lattice lengths are the unstrained crystal's, and the bare levels the strained film's.", "hse06_gap_eV": 0.88, "r2scan_rvv10_gap_without_spin_orbit_coupling_eV": 0.36, "spin_orbit_coupling_included": true, "bare_ionisation_energy_eV": 5.95, "bare_electron_affinity_eV": 5.06}, "fit": "2 cells of AgInSe₂(101) on 2 of CuNbO₃(110), with [010] along [1-10], in 84.7 Å² and 240 atoms; the film is strained by +4.0% and +0.1% in the plane and −2.6% along its normal", "values": {"valence_offset_eV": 0.85, "conduction_offset_eV": -0.51, "work_of_separation_J_per_m2": 0.54, "shortest_distance_across_A": 2.15, "interface_dipole_eV": -0.24, "alignment": "straddling (type I), with the lower conduction edge in AgInSe₂ and the higher valence edge in AgInSe₂"}, "standard_errors": {}, "definitions": {"valence_offset_eV": "The film's valence edge less the substrate's.", "conduction_offset_eV": "The film's conduction edge less the substrate's.", "work_of_separation_J_per_m2": "The energy to part the interface into two relaxed slabs, with the film still strained.", "shortest_distance_across_A": "The shortest distance between an atom of the substrate and one of the film.", "interface_dipole_eV": "How far joining raises the film's levels against the substrate's, from where a common vacuum level puts them."}, "search": ["the learned potential PET-MAD, with D3's dispersion, relaxed 64 placings of 4 pairs of endings, and has a work of separation of 0.54 J/m² for this one", "CuNbO₃ ends, before relaxing and in one cell of its face, in O, O at 0.9 Å, CuNbO at 1.4 Å, NbO at 1.7 Å", "AgInSe₂ ends, before relaxing and in one cell of its face, in Se, In at 0.7 Å, Se at 1.3 Å, In at 2.0 Å"], "other_endings": ["in the same DFT with CuNbO₃ ending in O, CuO at 0.5 Å, CuNbO at 0.9 Å, NbO at 1.2 Å, which ranks 0.03 J/m² behind: valence offset +0.73 eV, conduction offset −0.62 eV, dipole +0.06 eV and work of separation 0.55 J/m², with a bare ionisation energy of 6.62 eV for CuNbO₃ and In–O nearest across (its joined cell's furthest atom, of O, moved 1.02 Å; less sure, for states deep in a bare slab's gap)", "in the same DFT with AgInSe₂ ending in Ag, Se at 0.7 Å, Ag at 1.4 Å, Se at 2.1 Å, which ranks 0.14 J/m² behind: valence offset +0.79 eV, conduction offset −0.57 eV, dipole −0.44 eV and work of separation 0.40 J/m², with a bare ionisation energy of 5.82 eV for AgInSe₂ and Ag–O nearest across (its joined cell's furthest atom, of Ag, moved 1.54 Å; less sure, for a rearranged joined cell and a rearranged bare slab)"], "bonding": "shortest distance across 2.15 Å (In–O, the film's atom first); contacts within 1.17 times their covalent radii and 0.7 Å of both atoms' shortest: In–O 2.4 per nm² at 2.15–2.18 Å, Se–Nb 2.4 per nm² at 2.66–3.01 Å", "structure": {"cell_A": [[6.34, 0.0, 0.0], [0.356, 13.364, 0.0], [0.0, 0.0, 64.8]], "symbols": "O O O Nb Cu O Nb Cu O O O O Cu Nb O Cu Nb O O O O O O Nb Cu O Nb Cu O O O O Cu Nb O Cu Nb O O O O O O Nb Cu O Nb Cu O O O O Cu Nb O Cu Nb O O O O O O Nb Cu O Nb Cu O O O O Cu Nb O Cu Nb O O O O O O Nb Cu O Nb Cu O O O O Cu Nb O Cu Nb O O O O O O Nb Cu O Nb Cu O O O O Cu Nb O Cu Nb O O O O O O Nb Cu O Nb Cu O O O O Cu Nb O Cu Nb O O O O O O Nb Cu O Nb Cu O O O O Cu Nb O Cu Nb O O O Ag Se Ag Se In Se In Se Ag Se Ag Se In Se In Se Ag Se Ag Se In Se In Se Ag Se Ag Se In Se In Se Ag Se Ag Se In Se In Se Ag Se Ag Se In Se In Se Ag Se Ag Se In Se In Se Ag Se Ag Se In Se In Se Ag Se Ag Se In Se In Se Ag Se Ag Se In Se In Se", "substrate_atoms": 160, "positions_from_the_learned_potential_A": [[5.03, 2.11, 6.89], [1.87, 6.2, 7.96], [4.34, 4.66, 8.14], [2.4, 4.6, 8.6], [2.5, 1.01, 8.56], [0.82, 3.58, 8.25], [5.33, 2.84, 8.4], [5.1, 6.23, 8.86], [3.3, 2.57, 9.11], [5.75, 1.14, 9.45], [2.52, 4.74, 10.48], [5.16, 3.3, 10.72], [3.44, 6.25, 11.03], [3.25, 2.83, 11.2], [1.47, 2.17, 11.16], [5.88, 4.88, 11.28], [6.1, 1.38, 11.44], [4.01, 1.13, 11.66], [0.35, 6.37, 11.86], [3.31, 3.71, 12.84], [5.97, 2.22, 13.23], [2.77, 6.28, 14.11], [5.27, 4.78, 14.5], [3.24, 4.61, 14.57], [3.38, 1.07, 14.78], [1.5, 3.76, 14.87], [6.14, 3.01, 14.91], [5.97, 6.36, 15.2], [4.08, 2.65, 15.37], [0.25, 1.26, 15.77], [3.4, 4.83, 16.6], [5.91, 3.43, 16.99], [4.21, 6.41, 17.17], [3.86, 3.07, 17.45], [2.16, 2.32, 17.5], [0.28, 5.01, 17.58], [0.42, 1.47, 17.79], [4.72, 1.31, 17.86], [1.07, 6.48, 18.25], [4.03, 3.86, 19.13], [0.34, 2.37, 19.53], [3.48, 6.43, 20.41], [5.99, 4.93, 20.8], [3.95, 4.76, 20.87], [4.09, 1.22, 21.08], [2.22, 3.91, 21.16], [0.51, 3.16, 21.21], [0.34, 6.51, 21.5], [4.8, 2.8, 21.67], [0.97, 1.41, 22.07], [4.12, 4.98, 22.89], [0.29, 3.58, 23.29], [4.92, 6.56, 23.46], [4.58, 3.22, 23.75], [2.87, 2.47, 23.79], [1.0, 5.16, 23.88], [1.13, 1.62, 24.09], [5.44, 1.46, 24.16], [1.78, 6.64, 24.55], [4.74, 4.01, 25.43], [1.06, 2.52, 25.83], [4.16, 6.57, 26.82], [0.39, 5.13, 26.97], [4.67, 4.89, 27.22], [4.9, 1.36, 27.44], [2.97, 4.03, 27.43], [1.2, 3.44, 27.42], [1.04, 6.68, 27.77], [5.61, 2.93, 28.04], [1.92, 1.47, 28.06], [4.98, 5.06, 29.2], [1.21, 3.62, 29.46], [6.06, 13.36, 29.73], [5.54, 3.34, 30.21], [3.67, 2.71, 30.2], [1.89, 5.23, 30.04], [2.14, 1.62, 29.91], [0.2, 1.56, 30.4], [2.73, 0.02, 30.51], [6.22, 4.5, 31.44], [5.21, 8.79, 6.89], [2.05, 12.88, 7.96], [4.52, 11.34, 8.14], [2.58, 11.28, 8.6], [2.68, 7.69, 8.56], [1.0, 10.26, 8.25], [5.5, 9.52, 8.4], [5.28, 12.92, 8.86], [3.47, 9.25, 9.11], [5.93, 7.82, 9.45], [2.7, 11.42, 10.48], [5.34, 9.98, 10.72], [3.61, 12.93, 11.03], [3.43, 9.52, 11.2], [1.64, 8.86, 11.16], [6.05, 11.56, 11.28], [6.27, 8.07, 11.44], [4.19, 7.81, 11.66], [0.53, 13.05, 11.86], [3.49, 10.39, 12.84], [6.15, 8.9, 13.23], [2.94, 12.96, 14.11], [5.45, 11.46, 14.5], [3.42, 11.29, 14.57], [3.55, 7.76, 14.78], [1.68, 10.44, 14.87], [6.31, 9.69, 14.91], [6.14, 13.04, 15.2], [4.26, 9.34, 15.37], [0.43, 7.94, 15.77], [3.58, 11.51, 16.6], [6.09, 10.11, 16.99], [4.39, 13.09, 17.17], [4.04, 9.75, 17.45], [2.33, 9.01, 17.5], [0.46, 11.69, 17.58], [0.6, 8.15, 17.79], [4.9, 7.99, 17.86], [1.25, 13.17, 18.25], [4.21, 10.54, 19.13], [0.52, 9.05, 19.53], [3.66, 13.11, 20.41], [6.17, 11.61, 20.8], [4.13, 11.44, 20.87], [4.27, 7.91, 21.08], [2.39, 10.59, 21.16], [0.69, 9.84, 21.21], [0.52, 13.19, 21.5], [4.98, 9.49, 21.67], [1.15, 8.09, 22.07], [4.3, 11.66, 22.89], [0.47, 10.26, 23.29], [5.1, 13.24, 23.46], [4.76, 9.9, 23.75], [3.05, 9.16, 23.79], [1.17, 11.84, 23.88], [1.31, 8.3, 24.09], [5.62, 8.14, 24.16], [1.96, 13.32, 24.55], [4.92, 10.69, 25.43], [1.24, 9.2, 25.83], [4.45, 13.23, 26.82], [0.54, 11.72, 27.07], [4.82, 11.51, 27.21], [4.97, 8.05, 27.46], [3.07, 10.74, 27.53], [1.34, 9.98, 27.51], [1.35, 13.3, 27.56], [5.7, 9.63, 28.0], [1.86, 8.23, 28.36], [5.14, 11.8, 29.22], [1.17, 10.4, 29.68], [5.69, 6.69, 29.86], [5.5, 10.12, 30.22], [3.77, 9.31, 30.11], [2.04, 11.96, 30.09], [2.07, 8.4, 30.34], [6.39, 8.3, 30.54], [2.64, 6.73, 30.67], [5.24, 10.84, 31.87], [6.31, 0.43, 57.22], [1.44, 5.66, 57.91], [3.04, 4.3, 56.46], [1.84, 1.79, 56.26], [0.33, 6.34, 55.71], [5.09, 4.37, 54.92], [0.13, 2.24, 54.32], [4.83, 0.33, 53.66], [3.32, 4.92, 52.99], [1.68, 2.94, 52.35], [3.22, 0.9, 51.63], [4.98, 5.55, 51.01], [0.16, 3.54, 50.32], [4.93, 1.54, 49.69], [3.38, 6.15, 49.04], [1.77, 4.18, 48.38], [3.25, 2.08, 47.7], [4.95, 6.77, 47.05], [0.15, 4.74, 46.33], [4.9, 2.7, 45.71], [0.08, 0.69, 45.03], [1.86, 5.37, 44.4], [3.3, 3.3, 43.74], [1.69, 1.33, 43.08], [0.18, 5.91, 42.41], [4.88, 3.93, 41.76], [0.08, 1.89, 41.04], [1.83, 6.54, 40.42], [3.35, 4.53, 39.74], [1.78, 2.53, 39.1], [3.22, 0.45, 38.45], [4.97, 5.17, 37.79], [0.15, 3.07, 37.04], [4.74, 1.14, 36.47], [3.61, 5.99, 35.66], [1.83, 3.99, 35.15], [3.13, 1.8, 34.51], [5.0, 6.75, 33.58], [6.13, 4.44, 33.6], [5.14, 2.16, 32.97], [3.32, 7.11, 57.22], [4.78, 12.35, 57.91], [6.39, 10.98, 56.46], [5.18, 8.47, 56.26], [3.68, 13.02, 55.71], [2.1, 11.05, 54.92], [3.48, 8.92, 54.32], [1.84, 7.01, 53.66], [0.33, 11.61, 52.99], [5.03, 9.62, 52.35], [0.23, 7.58, 51.63], [1.98, 12.23, 51.01], [3.5, 10.22, 50.32], [1.94, 8.22, 49.69], [0.38, 12.83, 49.04], [5.12, 10.86, 48.38], [0.26, 8.76, 47.7], [1.61, 0.09, 47.05], [3.5, 11.42, 46.33], [1.91, 9.39, 45.71], [3.43, 7.38, 45.03], [5.21, 12.05, 44.4], [0.31, 9.98, 43.74], [5.04, 8.01, 43.08], [3.53, 12.59, 42.41], [1.89, 10.61, 41.76], [3.43, 8.57, 41.04], [5.18, 13.22, 40.42], [0.36, 11.21, 39.74], [5.13, 9.21, 39.1], [0.23, 7.14, 38.45], [1.98, 11.85, 37.79], [3.41, 9.72, 37.1], [1.79, 7.76, 36.48], [0.63, 12.74, 35.64], [5.27, 10.62, 35.4], [0.26, 8.55, 34.53], [2.12, 13.2, 33.54], [3.78, 11.21, 33.38], [2.2, 9.18, 32.88]], "relaxed_positions_A": [[5.03, 2.11, 6.89], [1.87, 6.2, 7.96], [4.34, 4.66, 8.14], [2.4, 4.6, 8.6], [2.5, 1.01, 8.56], [0.82, 3.58, 8.25], [5.33, 2.84, 8.4], [5.1, 6.23, 8.86], [3.3, 2.57, 9.11], [5.75, 1.14, 9.45], [2.52, 4.74, 10.48], [5.16, 3.3, 10.72], [3.44, 6.25, 11.03], [3.25, 2.83, 11.2], [1.47, 2.17, 11.16], [5.88, 4.88, 11.28], [6.1, 1.38, 11.44], [4.01, 1.13, 11.66], [0.35, 6.37, 11.86], [3.31, 3.71, 12.84], [5.97, 2.22, 13.23], [2.77, 6.28, 14.11], [5.27, 4.78, 14.5], [3.24, 4.61, 14.57], [3.38, 1.07, 14.78], [1.5, 3.76, 14.87], [6.14, 3.01, 14.91], [5.97, 6.36, 15.2], [4.08, 2.65, 15.37], [0.25, 1.26, 15.77], [3.4, 4.83, 16.6], [5.91, 3.43, 16.99], [4.21, 6.41, 17.17], [3.86, 3.07, 17.45], [2.16, 2.32, 17.5], [0.28, 5.01, 17.58], [0.42, 1.47, 17.79], [4.72, 1.31, 17.86], [1.07, 6.48, 18.25], [4.03, 3.86, 19.13], [0.34, 2.37, 19.53], [3.48, 6.43, 20.41], [5.99, 4.93, 20.8], [3.95, 4.76, 20.87], [4.09, 1.22, 21.08], [2.22, 3.91, 21.16], [0.51, 3.16, 21.21], [0.34, 6.51, 21.5], [4.8, 2.8, 21.67], [0.97, 1.41, 22.07], [4.12, 4.98, 22.89], [0.29, 3.58, 23.29], [4.92, 6.56, 23.46], [4.58, 3.22, 23.75], [2.87, 2.47, 23.79], [1.0, 5.16, 23.88], [1.13, 1.62, 24.09], [5.44, 1.46, 24.16], [1.78, 6.64, 24.55], [4.74, 4.01, 25.43], [1.06, 2.52, 25.83], [4.17, 6.57, 26.82], [0.39, 5.12, 26.97], [4.67, 4.9, 27.23], [4.9, 1.37, 27.44], [2.97, 4.04, 27.43], [1.2, 3.44, 27.43], [1.04, 6.68, 27.76], [5.6, 2.93, 28.04], [1.93, 1.48, 28.07], [4.98, 5.07, 29.2], [1.21, 3.63, 29.46], [6.06, 13.36, 29.73], [5.52, 3.34, 30.22], [3.66, 2.74, 30.21], [1.85, 5.25, 30.06], [2.13, 1.64, 29.93], [0.17, 1.56, 30.37], [2.74, 0.03, 30.48], [6.24, 4.49, 31.44], [5.21, 8.79, 6.89], [2.05, 12.88, 7.96], [4.52, 11.34, 8.14], [2.58, 11.28, 8.6], [2.68, 7.69, 8.56], [1.0, 10.26, 8.25], [5.5, 9.52, 8.4], [5.28, 12.92, 8.86], [3.47, 9.25, 9.11], [5.93, 7.82, 9.45], [2.7, 11.42, 10.48], [5.34, 9.98, 10.72], [3.61, 12.93, 11.03], [3.43, 9.52, 11.2], [1.64, 8.86, 11.16], [6.05, 11.56, 11.28], [6.27, 8.07, 11.44], [4.19, 7.81, 11.66], [0.53, 13.05, 11.86], [3.49, 10.39, 12.84], [6.15, 8.9, 13.23], [2.94, 12.96, 14.11], [5.45, 11.46, 14.5], [3.42, 11.29, 14.57], [3.55, 7.76, 14.78], [1.68, 10.44, 14.87], [6.31, 9.69, 14.91], [6.14, 13.04, 15.2], [4.26, 9.34, 15.37], [0.43, 7.94, 15.77], [3.58, 11.51, 16.6], [6.09, 10.11, 16.99], [4.39, 13.09, 17.17], [4.04, 9.75, 17.45], [2.33, 9.01, 17.5], [0.46, 11.69, 17.58], [0.6, 8.15, 17.79], [4.9, 7.99, 17.86], [1.25, 13.17, 18.25], [4.21, 10.54, 19.13], [0.52, 9.05, 19.53], [3.66, 13.11, 20.41], [6.17, 11.61, 20.8], [4.13, 11.44, 20.87], [4.27, 7.91, 21.08], [2.39, 10.59, 21.16], [0.69, 9.84, 21.21], [0.52, 13.19, 21.5], [4.98, 9.49, 21.67], [1.15, 8.09, 22.07], [4.3, 11.66, 22.89], [0.47, 10.26, 23.29], [5.1, 13.24, 23.46], [4.76, 9.9, 23.75], [3.05, 9.16, 23.79], [1.17, 11.84, 23.88], [1.31, 8.3, 24.09], [5.62, 8.14, 24.16], [1.96, 13.32, 24.55], [4.92, 10.69, 25.43], [1.24, 9.2, 25.83], [4.48, 13.23, 26.82], [0.54, 11.74, 27.06], [4.82, 11.52, 27.22], [4.98, 8.04, 27.46], [3.07, 10.76, 27.54], [1.33, 9.99, 27.51], [1.34, 13.31, 27.6], [5.69, 9.63, 27.99], [1.85, 8.24, 28.35], [5.14, 11.81, 29.22], [1.17, 10.42, 29.66], [5.72, 6.69, 29.83], [5.5, 10.12, 30.23], [3.76, 9.33, 30.1], [2.06, 11.98, 30.06], [2.07, 8.41, 30.33], [6.39, 8.3, 30.52], [2.63, 6.75, 30.65], [5.23, 10.85, 31.86], [6.31, 0.45, 57.23], [1.43, 5.68, 57.93], [3.04, 4.31, 56.47], [1.83, 1.81, 56.28], [0.33, 6.36, 55.73], [5.08, 4.39, 54.94], [0.13, 2.26, 54.34], [4.83, 0.34, 53.67], [3.32, 4.94, 53.01], [1.68, 2.95, 52.36], [3.22, 0.92, 51.64], [4.97, 5.57, 51.02], [0.15, 3.56, 50.34], [4.92, 1.55, 49.71], [3.37, 6.16, 49.05], [1.77, 4.2, 48.39], [3.24, 2.09, 47.72], [4.95, 6.79, 47.07], [0.15, 4.75, 46.35], [4.9, 2.72, 45.73], [0.08, 0.71, 45.05], [1.86, 5.39, 44.41], [3.3, 3.32, 43.76], [1.69, 1.35, 43.1], [0.18, 5.93, 42.42], [4.88, 3.94, 41.77], [0.07, 1.91, 41.05], [1.83, 6.56, 40.44], [3.35, 4.55, 39.75], [1.78, 2.54, 39.12], [3.22, 0.47, 38.46], [4.96, 5.18, 37.8], [0.17, 3.09, 37.05], [4.74, 1.16, 36.49], [3.62, 6.0, 35.67], [1.83, 3.99, 35.13], [3.12, 1.79, 34.52], [4.97, 6.74, 33.56], [6.12, 4.45, 33.61], [5.13, 2.16, 32.96], [3.32, 7.13, 57.23], [4.78, 12.36, 57.93], [6.39, 11.0, 56.47], [5.18, 8.49, 56.28], [3.68, 13.04, 55.73], [2.09, 11.07, 54.94], [3.48, 8.94, 54.34], [1.84, 7.03, 53.67], [0.33, 11.62, 53.01], [5.03, 9.64, 52.36], [0.23, 7.6, 51.64], [1.98, 12.25, 51.02], [3.5, 10.24, 50.34], [1.93, 8.24, 49.71], [0.38, 12.85, 49.05], [5.12, 10.88, 48.39], [0.25, 8.78, 47.72], [1.6, 0.11, 47.07], [3.5, 11.44, 46.35], [1.9, 9.4, 45.73], [3.42, 7.39, 45.05], [5.2, 12.07, 44.41], [0.31, 10.0, 43.76], [5.04, 8.03, 43.1], [3.52, 12.61, 42.42], [1.88, 10.63, 41.77], [3.42, 8.59, 41.05], [5.18, 13.24, 40.44], [0.36, 11.23, 39.75], [5.13, 9.23, 39.12], [0.23, 7.15, 38.46], [1.97, 11.87, 37.8], [3.4, 9.72, 37.14], [1.78, 7.77, 36.47], [0.6, 12.73, 35.67], [5.24, 10.61, 35.39], [0.23, 8.55, 34.53], [2.08, 13.19, 33.55], [3.77, 11.23, 33.39], [2.17, 9.21, 32.87]], "largest_force_eV_per_A": 0.071}, "run_times": ["structure search with the learned potential PET-MAD and D3 (240 atoms): 1,087 s on 16 vCPUs (AMD EPYC).", "r²SCAN+rVV10 potentials and edges of a bulk crystal in our DFT code, 2 runs (8 to 20 atoms): 7 to 20 s each on 16 vCPUs (AMD EPYC, Intel Xeon).", "HSE06 band edges of a bulk crystal in our DFT code (20 atoms): 8 s on 60 vCPUs (AMD EPYC).", "HSE06 band edges of a bulk crystal in our DFT code (8 atoms): 14 s on 16 vCPUs (AMD EPYC).", "r²SCAN+rVV10 relaxation of a slab in our DFT code, 3 runs (240 atoms): 1,044 to 3,308 s each on 60 vCPUs (AMD EPYC, Intel Xeon).", "r²SCAN+rVV10 single point of a slab in our DFT code, 3 runs (240 atoms): 349 to 453 s each on 60 vCPUs (Intel Xeon).", "r²SCAN+rVV10 relaxation of a slab in our DFT code, 4 runs (80 to 160 atoms): 80 to 368 s each on 16 vCPUs (AMD EPYC).", "r²SCAN+rVV10 single point of a slab in our DFT code, 4 runs (80 to 160 atoms): 77 to 148 s each on 16 vCPUs (AMD EPYC)."]}